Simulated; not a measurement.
{"series": "Re clusters on monolayer 1T-SnS₂", "what_changes": "the number of atoms", "about": "These values are gathered from the members' own records, and the series may have further members that aren't given here. A pair of members is compared in the methods that have both. The methods disagree on it if two put it in opposite orders, each by more than any stated margin, and it's otherwise too close to tell if one is within that margin. Signs are counted likewise. A percentage is null where the mean size is within the margin. Agreement between methods doesn't show that they're right.", "quantities": [{"quantity": "energy per atom over the bulk metal, in eV", "methods_and_checks": ["Slab DFT in our DFT code, on the lowest flat and heaped clusters that a search with learned potentials and DFT found. Each semilocal method relaxed those, and any hybrid's or VASP's values are single points. A positive binding is a gain. One that breaks or much stretches a bond of the slab counts as reacted, and is used only where no other was found, or where most clusters react. A cluster is heaped if an atom sits on top of others, or stands over 1.2 Å above one and clearly further from the slab, so an upright one counts. Any other is called flat, and can be tilted, puckered or even three-dimensional. Either may be a saddle. This method missed our own marks against measurements. In r²SCAN+rVV10, dimers' binding on metals had a median error of 47% (0.09 eV; always guessing the measured median gives 34%), too strong in 6 of 14, with the right sign in 10 of 11 changes over 0.1 eV. Lone atoms' binding, nearly all on metals, had a median error of 26% (0.53 eV; always guessing the measured median gives 15%), too strong in 21 of 26, with the right sign in 48 of 62 changes over 0.1 eV. Whether the flat cluster of six is the lower gave the observed wetting in 50 of 59 pairs, and wrongly said 'wets' in 9 and 'does not wet' in 0, while guessing that metals alone are wetted gets 50. No nitride, silica or passivated face was among these. The search can miss a form's lowest cluster, and the slab, its mesh or a sheet's cell can be too small. A search of twice the effort from another seed, on 25 random pairs whose surface mostly stays intact, ended over 0.1 eV lower for 8 of 129 structures and as much higher for 1 (by at most 1.2 eV, or 11% of that one's binding against free atoms). It found 6 forms that the first hadn't, and missed 3. With a denser mesh (and a metal one layer thicker) or a wider sheet, the binding per atom of 12 clusters of four against free atoms moved by at most 0.09 eV (2%). Heaped less flat moved by at most 0.11 eV (10% of its mean size), but for one case whose new search missed the lowest heap, by 2.0 eV."], "members": [{"member": "2 atoms", "note": "In HSE06+D3(BJ) a structure is from another search. The surface reacts, and a lower structure may well have been missed.", "r²SCAN+rVV10": 2.26, "PBEsol": 1.87, "rev-vdW-DF2": 1.8}, {"member": "3 atoms", "note": "In HSE06+D3(BJ) a structure is from another search. The surface reacts, and a lower structure may well have been missed.", "r²SCAN+rVV10": 1.56, "PBEsol": 1.29, "rev-vdW-DF2": 1.25}], "agreement": {"margin": 0.04, "all methods": {"on_each_member's_sign": {"agree": 2, "disagree": 0}, "on_each_pair's_order": {"agree": 1, "disagree": 0}}, "PBEsol against r²SCAN+rVV10": {"on_each_member's_sign": {"agree": 2, "disagree": 0}, "on_each_pair's_order": {"agree": 1, "disagree": 0}, "mean_difference": -0.33, "mean_absolute_difference_as_percent_of_the_mean_size": 17.3, "mean_absolute_difference_in_changes_between_members_as_percent_of_their_mean_size": 17.1}, "rev-vdW-DF2 against r²SCAN+rVV10": {"on_each_member's_sign": {"agree": 2, "disagree": 0}, "on_each_pair's_order": {"agree": 1, "disagree": 0}, "mean_difference": -0.385, "mean_absolute_difference_as_percent_of_the_mean_size": 20.2, "mean_absolute_difference_in_changes_between_members_as_percent_of_their_mean_size": 21.4}}}]}